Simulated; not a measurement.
{"series": "Adsorption of the hydrides of group 15 on aminated monoclinic HfO₂(001), with 3.8 bridging NH₂ and 3.8 bridging OH per nm²", "what_changes": "the element", "about": "These values are gathered from the members' own records, and the series may have further members that aren't given here. A pair of members is compared in the methods that have both. The methods disagree on it if two put it in opposite orders, each by more than any stated margin, and it's otherwise too close to tell if one is within that margin. Signs are counted likewise. A percentage is null where the mean size is within the margin. Agreement between methods doesn't show that they're right.", "quantities": [{"quantity": "adsorption energy, in eV", "methods_and_checks": ["Plane-wave PAW DFT, with one adsorbate in a periodic slab's cell. A learned potential proposed the poses, r²SCAN+rVV10 relaxed the best, and the other functionals took its lowest structure, which they relaxed again on metals and left as it was elsewhere, so another form may be lower in them. Each value is for the lowest structure found in which the adsorbate stays whole, counted from the clean slab and the free adsorbate, and is negative for binding. A member that reacted in every start, or in effect in its lowest structure, is missing. Reactions weren't searched for and no barrier was calculated, so a member with no remark on a lower product may be only metastable too. Members can also differ in their cell, as each one's coverage shows, and unlike surfaces in their slab's thickness and in how fully they're ended."], "members": [{"member": "NH3", "note": "0.9 per nm²; N bonded to the surface's Hf at 2.42 Å, hydrogen-bonded; counted from a metastable form of the clean slab; its class is unchecked against measurements", "r²SCAN+rVV10": -0.96, "rev-vdW-DF2": -0.81, "RPBE-D3": -0.76, "HSE06-D3": -0.91, "ωB97M-V": -0.97}, {"member": "PH3", "note": "0.9 per nm²; P bonded to the surface's Hf at 2.98 Å; counted from a metastable form of the clean slab; its class is unchecked against measurements", "r²SCAN+rVV10": -0.51, "rev-vdW-DF2": -0.41, "RPBE-D3": -0.39, "HSE06-D3": -0.59, "ωB97M-V": -0.52}, {"member": "AsH3", "note": "0.9 per nm²; As bonded to the surface's Hf at 3.16 Å; counted from a metastable form of the clean slab; its class is unchecked against measurements", "r²SCAN+rVV10": -0.45, "rev-vdW-DF2": -0.34, "RPBE-D3": -0.36, "HSE06-D3": -0.56, "ωB97M-V": -0.48}], "agreement": {"margin": 0.05, "all methods": {"on_each_member's_sign": {"agree": 3, "disagree": 0}, "on_each_pair's_order": {"agree": 2, "disagree": 0, "too_close_to_tell": 1}}, "rev-vdW-DF2 against r²SCAN+rVV10": {"on_each_member's_sign": {"agree": 3, "disagree": 0}, "on_each_pair's_order": {"agree": 3, "disagree": 0}, "mean_difference": 0.12, "mean_absolute_difference_as_percent_of_the_mean_size": 18.7, "mean_absolute_difference_in_changes_between_members_as_percent_of_their_mean_size": 9.8}, "RPBE-D3 against r²SCAN+rVV10": {"on_each_member's_sign": {"agree": 3, "disagree": 0}, "on_each_pair's_order": {"agree": 2, "disagree": 0, "too_close_to_tell": 1}, "mean_difference": 0.137, "mean_absolute_difference_as_percent_of_the_mean_size": 21.4, "mean_absolute_difference_in_changes_between_members_as_percent_of_their_mean_size": 21.6}, "HSE06-D3 against r²SCAN+rVV10": {"on_each_member's_sign": {"agree": 3, "disagree": 0}, "on_each_pair's_order": {"agree": 2, "disagree": 0, "too_close_to_tell": 1}, "mean_difference": -0.0467, "mean_absolute_difference_as_percent_of_the_mean_size": 12.5, "mean_absolute_difference_in_changes_between_members_as_percent_of_their_mean_size": 31.4}, "ωB97M-V against r²SCAN+rVV10": {"on_each_member's_sign": {"agree": 3, "disagree": 0}, "on_each_pair's_order": {"agree": 2, "disagree": 0, "too_close_to_tell": 1}, "mean_difference": -0.0167, "mean_absolute_difference_as_percent_of_the_mean_size": 2.6, "mean_absolute_difference_in_changes_between_members_as_percent_of_their_mean_size": 3.9}}}]}